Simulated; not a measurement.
{"material": "C2/c BiO₂(001) on P2₁/c La₂SiO₅(010)", "family": "junctions of semiconductors and insulators", "design": {"substrate": "La2SiO5", "film": "BiO2", "fit": 1}, "method": "One abrupt interface between two stoichiometric slabs in vacuum, at 0 K, with the film strained to the substrate. Indices are on the axes of each space group's standard setting. Each crystal was relaxed beforehand in r²SCAN+rVV10 in VASP. The learned potential PET-MAD ranked its faces and endings, and with D3 chose the arrangement, and but for magnetic metals and some other magnets set the film's thinning and inner displacements and each slab's far face, which DFT holds as they are. r²SCAN+rVV10 in our DFT code (PAW, 480 eV, dipole correction) relaxed up to 6 Å on each side of the interface, and the same atoms of each slab alone, for up to three pairs of endings. The values are those of the pair with the highest work of separation less the cost of its two cuts, which is the potential's less what the bare slabs gain in DFT. Band edges are those of the unstrained bulk crystals in HSE06, plus any spin–orbit shift from r²SCAN in VASP, lined up by the atoms' potentials in each slab's middle, and followed to the interface along any field there.", "check_against_measurements": {"summary": "The valence offsets were compared with published measurements on 103 pairs, whatever face was measured, and the conduction offsets on 40, many of them derived from measured gaps. They were 0.91 and 0.93 eV off (root mean square). Half of the valence offsets were within 0.38 eV, but 19 missed by over 1 eV, and the worst by 3.9 eV. Sorted afterwards, those with a face that is said to be made neutral by a partly filled plane, or with a warning of a field, did no better than predicting no change, and those with a gap of over 6 eV were about 1.2 eV off. The work and the dipole are unchecked. About a fifth of the library was added after this comparison: most of its magnets, ordered alloys and semimetals, every crystal of over 24 atoms, and those with Pr, Nd or a noble gas.", "properties": {"valence offset": {"bar": "missed, with a mean error in a change of 0.92 eV, against a bar of 0.35 and 1.76 for predicting no change", "least_change_taken_as_resolved": "0.95 eV"}, "conduction offset": {"bar": "missed, with a mean error in a change of 0.70 eV, against a bar of 0.35 and 1.42 for predicting no change", "least_change_taken_as_resolved": "0.95 eV"}}}, "known_limit": "Our DFT code often warns that a k-mesh, which is shifted off Γ, lacks the crystal's symmetry. For 107 bulk crystals with that warning, the HSE06 gaps were within 0.1 eV of VASP's. Its effect on the slabs is untested.", "warnings": ["Only those faces of La₂SiO₅ that have small cells were tried, so it may have one of lower energy.", "Nothing tests how far the two crystals would react in time, or whether this interface could be grown. Other faces, endings or oxygen contents can give very different values."], "caution": "Some of these results are doubtful; see the notes after them.", "substrate": {"formula": "La2SiO5", "space_group": "P2_1/c", "lattice_lengths_A": [9.279, 7.502, 7.012], "face": "(010)", "cells_in_the_ending": 1, "outer_planes_before_relaxing": "O, La₂O₂ at 0.8 Å, SiO at 1.3 Å, O at 1.6 Å", "on_the_relaxed_bare_face": "each element's outermost atom lies at a depth of 0.0 Å for O, 0.9 Å for La and 1.2 Å for Si", "hse06_gap_eV": 6.24, "r2scan_rvv10_gap_without_spin_orbit_coupling_eV": 5.07, "spin_orbit_coupling_included": true, "bare_ionisation_energy_eV": 6.88, "bare_electron_affinity_eV": 0.63}, "film": {"formula": "BiO2", "space_group": "C2/c", "lattice_lengths_A": [12.357, 5.165, 5.562], "face": "(001)", "cells_in_the_ending": 2, "outer_planes_before_relaxing": "O, BiO₂ at 0.8 Å, O at 1.5 Å, Bi₂ at 2.1 Å", "on_the_relaxed_bare_face": "each element's outermost atom lies at a depth of 0.0 Å for O and 0.6 Å for Bi", "note": "The lattice lengths are the unstrained crystal's, and the bare levels the strained film's.", "hse06_gap_eV": 2.31, "r2scan_rvv10_gap_without_spin_orbit_coupling_eV": 1.63, "spin_orbit_coupling_included": true, "bare_ionisation_energy_eV": 8.1, "bare_electron_affinity_eV": 5.79}, "fit": "4 cells of BiO₂(001) on 2 of La₂SiO₅(010), with [130] along [101], in 123.3 Å² and 352 atoms; the film is strained by −0.6% and −2.8% in the plane and +2.2% along its normal", "values": {"valence_offset_eV": -0.31, "conduction_offset_eV": -4.24, "work_of_separation_J_per_m2": 0.95, "shortest_distance_across_A": 2.08, "interface_dipole_eV": 0.91, "alignment": "staggered (type II), with the lower conduction edge in BiO₂ and the higher valence edge in La₂SiO₅"}, "standard_errors": {"valence_offset_eV": 0.06, "conduction_offset_eV": 0.06, "interface_dipole_eV": 0.06}, "definitions": {"valence_offset_eV": "The film's valence edge less the substrate's.", "conduction_offset_eV": "The film's conduction edge less the substrate's.", "work_of_separation_J_per_m2": "The energy to part the interface into two relaxed slabs, with the film still strained.", "shortest_distance_across_A": "The shortest distance between an atom of the substrate and one of the film.", "interface_dipole_eV": "How far joining raises the film's levels against the substrate's, from where a common vacuum level puts them.", "standard_errors": "Rough allowances for tied endings, a field in a slab, charge in r²SCAN's bands or a semimetal's gap on the k-mesh. They aren't statistical, and leave out the method's own error."}, "search": ["the learned potential PET-MAD, with D3's dispersion, relaxed 32 placings of 2 pairs of endings, and has a work of separation of 1.18 J/m² for this one", "La₂SiO₅ ends, before relaxing and in one cell of its face, in O, La₂O₂ at 0.8 Å, SiO at 1.3 Å, O at 1.6 Å", "BiO₂(001) is made neutral by a partly filled outer plane, and ends, before relaxing and in 2 cells of its face, in O, BiO₂ at 0.8 Å, O at 1.5 Å, Bi₂ at 2.1 Å"], "other_endings": ["in the same DFT with BiO₂ ending in BiO₂, O₂ at 0.8 Å, Bi₂ at 1.3 Å, O₂ at 1.9 Å, which ranks 0.06 J/m² behind: valence offset −0.28 eV, conduction offset −4.21 eV, dipole +0.43 eV and work of separation 0.96 J/m², with a bare ionisation energy of 7.59 eV for BiO₂ and O–O nearest across (its joined cell's furthest atom, of Bi, moved 2.35 Å; less sure, for a rearranged joined cell and a rearranged bare slab)"], "bonding": "shortest distance across 2.08 Å (Bi–O, the film's atom first); contacts within 1.17 times their covalent radii and 0.7 Å of both atoms' shortest: Bi–O 2.4 per nm² at 2.08–2.36 Å, O–La 4.9 per nm² at 2.50–3.15 Å", "structure": {"cell_A": [[4.05, 8.794, 0.0], [-9.974, 8.794, 0.0], [0.0, 0.0, 56.0]], "symbols": "O La O O La Si O O O O Si La O O La O O La O O La Si O O O O Si La O O La O O La O O La Si O O O O Si La O O La O O La O O La Si O O O O Si La O O La O O La O O La Si O O O O Si La O O La O O La O O La Si O O O O Si La O O La O O La O O La Si O O O O Si La O O La O O La O O La Si O O O O Si La O O La O O La O O La Si O O O O Si La O O La O O La O O La Si O O O O Si La O O La O O Bi O O O Bi Bi O O O O Bi Bi O O O O Bi Bi O O O O Bi Bi O O O O Bi Bi O O O O Bi Bi O O O O Bi Bi O O O O Bi Bi O O O O Bi Bi O O O O Bi Bi O O O O Bi Bi O O O O Bi Bi O O O O Bi Bi O O O O Bi Bi O O O O Bi Bi O O O Bi O O Bi O O O Bi Bi O O O O Bi Bi O O O O Bi Bi O O O O Bi Bi O O O O Bi Bi O O O O Bi Bi O O O O Bi Bi O O O O Bi Bi O O O O Bi Bi O O O O Bi Bi O O O O Bi Bi O O O O Bi Bi O O O O Bi Bi O O O O Bi Bi O O O O Bi Bi O O O Bi O", "substrate_atoms": 160, "positions_from_the_learned_potential_A": [[-0.28, 3.74, 6.71], [0.92, 5.48, 7.76], [-3.14, 9.87, 7.5], [1.03, 7.81, 7.51], [-1.1, 8.63, 7.56], [-0.38, 2.65, 7.87], [-1.25, 6.3, 7.95], [-6.71, 14.22, 8.3], [0.81, 3.13, 8.93], [-4.68, 11.42, 8.87], [-5.42, 14.9, 9.02], [-4.81, 8.94, 9.19], [-7.18, 9.73, 9.31], [-2.66, 7.7, 9.43], [-6.88, 12.19, 9.71], [-5.07, 14.01, 10.32], [1.33, 5.25, 10.35], [-0.47, 3.4, 11.07], [0.95, 7.77, 11.21], [-3.63, 9.79, 11.23], [-8.4, 8.87, 11.26], [1.12, 6.2, 11.63], [-8.26, 11.36, 11.69], [-5.78, 11.99, 11.95], [-0.13, 5.59, 12.49], [2.35, 6.22, 12.74], [-7.06, 11.42, 12.79], [2.44, 8.69, 13.14], [-2.3, 7.8, 13.16], [-6.86, 9.84, 13.2], [-5.43, 14.17, 13.36], [-7.3, 12.38, 14.06], [-0.83, 3.58, 14.1], [1.04, 5.37, 14.8], [-3.36, 9.84, 14.97], [1.2, 7.8, 15.01], [-1.06, 8.69, 15.02], [-0.59, 2.63, 15.37], [-1.16, 6.22, 15.43], [-6.6, 14.38, 15.68], [0.67, 3.2, 16.24], [-4.77, 11.37, 16.49], [-5.33, 14.96, 16.54], [-4.86, 8.9, 16.89], [-7.13, 9.79, 16.91], [-2.57, 7.74, 16.95], [-6.96, 12.22, 17.11], [-5.09, 14.01, 17.82], [1.37, 5.21, 17.85], [-0.5, 3.42, 18.56], [0.94, 7.74, 18.72], [-3.62, 9.79, 18.76], [-8.37, 8.9, 18.78], [1.13, 6.17, 19.13], [-8.27, 11.37, 19.18], [-5.79, 12.0, 19.43], [-0.16, 5.64, 19.93], [2.35, 6.22, 20.21], [-7.05, 11.39, 20.29], [2.47, 8.75, 20.79], [-2.32, 7.74, 20.57], [-6.86, 9.83, 20.72], [-5.44, 14.2, 20.86], [-7.24, 12.38, 21.53], [-0.65, 3.55, 21.29], [0.98, 5.48, 22.2], [-2.93, 10.12, 22.05], [1.28, 7.86, 22.56], [-1.0, 8.75, 22.64], [-0.45, 2.76, 22.7], [-1.25, 6.18, 22.84], [-6.69, 14.45, 23.01], [0.77, 3.47, 23.52], [-4.63, 10.89, 23.88], [-5.55, 15.03, 24.07], [-4.96, 8.68, 24.82], [-7.2, 9.86, 24.51], [-2.93, 7.83, 23.91], [-6.71, 12.15, 24.01], [-5.6, 13.92, 25.24], [-3.24, 12.53, 6.71], [-6.09, 5.48, 7.76], [-0.18, 1.08, 7.5], [-5.99, 7.81, 7.51], [-8.11, 8.63, 7.56], [-3.34, 11.44, 7.87], [-4.21, 15.09, 7.95], [-3.75, 5.42, 8.3], [-2.16, 11.93, 8.93], [-1.72, 2.62, 8.87], [-2.46, 6.11, 9.02], [2.2, 8.94, 9.19], [-0.17, 9.73, 9.31], [-5.62, 16.5, 9.43], [0.13, 12.19, 9.71], [-2.1, 5.21, 10.32], [-5.68, 5.25, 10.35], [-3.44, 12.19, 11.07], [-6.06, 7.77, 11.21], [-0.67, 1.0, 11.23], [-1.39, 8.87, 11.26], [-5.89, 6.2, 11.63], [-1.24, 11.36, 11.69], [-2.82, 3.19, 11.95], [-3.09, 14.38, 12.49], [-4.66, 6.22, 12.74], [-0.05, 11.42, 12.79], [-4.57, 8.69, 13.14], [-5.26, 16.59, 13.16], [0.15, 9.84, 13.2], [-2.47, 5.37, 13.36], [-0.29, 12.38, 14.06], [-3.79, 12.38, 14.1], [-5.97, 5.37, 14.8], [-0.39, 1.05, 14.97], [-5.81, 7.8, 15.01], [-8.07, 8.69, 15.02], [-3.55, 11.42, 15.37], [-4.12, 15.01, 15.43], [-3.64, 5.59, 15.68], [-2.29, 12.0, 16.24], [-1.8, 2.58, 16.49], [-2.37, 6.17, 16.54], [2.15, 8.9, 16.89], [-0.12, 9.79, 16.91], [-5.53, 16.54, 16.95], [0.05, 12.22, 17.11], [-2.13, 5.21, 17.82], [-5.64, 5.21, 17.85], [-3.46, 12.22, 18.56], [-6.07, 7.74, 18.72], [-0.66, 0.99, 18.76], [-1.36, 8.9, 18.78], [-5.88, 6.17, 19.13], [-1.26, 11.37, 19.18], [-2.83, 3.2, 19.43], [-3.1, 14.34, 19.95], [-4.7, 6.22, 20.25], [-0.05, 11.38, 20.29], [-4.49, 8.72, 20.84], [-5.22, 16.59, 20.67], [0.18, 9.81, 20.65], [-2.5, 5.35, 20.78], [-0.32, 12.33, 21.53], [-3.98, 12.52, 21.82], [-6.08, 5.36, 22.28], [-0.19, 1.15, 22.46], [-5.81, 7.83, 22.71], [-8.13, 8.63, 22.7], [-3.42, 11.42, 22.9], [-4.2, 15.04, 23.1], [-3.77, 5.49, 22.98], [-2.21, 12.17, 23.7], [-1.84, 2.72, 23.52], [-2.59, 6.27, 23.77], [2.32, 9.33, 24.66], [0.03, 9.83, 24.3], [-5.83, 16.58, 24.37], [0.16, 12.06, 24.43], [-2.41, 5.38, 25.13], [2.35, 5.98, 49.29], [0.07, 6.58, 48.42], [-0.28, 4.58, 48.25], [-6.63, 14.1, 48.74], [-6.63, 11.58, 47.21], [-6.79, 13.73, 46.48], [-1.16, 3.36, 46.83], [1.25, 6.69, 46.64], [-8.11, 8.83, 46.62], [-4.65, 14.01, 46.03], [0.88, 3.19, 45.74], [1.82, 8.29, 45.36], [-7.63, 10.51, 45.57], [-0.93, 4.88, 45.3], [-6.41, 15.95, 45.47], [-6.67, 12.16, 44.58], [-1.33, 1.24, 44.64], [0.76, 4.76, 43.98], [-4.74, 15.88, 44.12], [1.12, 7.54, 43.59], [-8.44, 9.74, 43.73], [-5.87, 14.36, 43.01], [-0.42, 3.37, 42.92], [-5.77, 12.31, 42.69], [-0.32, 1.31, 42.73], [-0.69, 5.85, 42.61], [-6.15, 16.82, 42.66], [-7.69, 12.64, 41.91], [1.81, 10.44, 41.91], [2.72, 6.64, 41.38], [-6.78, 8.84, 41.38], [0.16, 8.05, 40.84], [0.63, 1.45, 40.84], [-5.46, 15.52, 40.18], [-0.0, 4.53, 40.18], [1.09, 9.78, 40.04], [-8.41, 11.98, 40.04], [-6.85, 10.62, 39.9], [2.65, 8.42, 39.9], [-7.49, 13.71, 39.23], [-2.04, 2.72, 39.23], [-0.07, 6.32, 38.7], [-9.58, 8.52, 38.7], [-4.61, 13.52, 38.16], [0.85, 2.53, 38.16], [-6.64, 15.92, 37.48], [-1.18, 4.93, 37.48], [-6.54, 13.86, 37.34], [-1.09, 2.87, 37.34], [-6.44, 11.81, 37.21], [3.06, 9.61, 37.21], [1.5, 5.42, 36.52], [-8.01, 7.62, 36.52], [1.94, 8.21, 35.99], [-7.56, 10.41, 35.99], [-5.61, 14.02, 35.45], [-0.15, 3.02, 35.45], [3.73, 8.3, 34.79], [-0.78, 6.1, 34.79], [-4.67, 15.75, 34.65], [0.78, 4.76, 34.65], [-7.63, 12.19, 34.51], [1.87, 10.0, 34.51], [1.7, 6.49, 33.83], [-7.8, 8.69, 33.83], [-5.84, 12.29, 33.31], [-0.38, 1.3, 33.31], [-5.39, 15.09, 32.77], [0.07, 4.1, 32.77], [2.59, 8.7, 32.01], [-6.93, 10.89, 32.04], [2.62, 6.62, 31.97], [-6.83, 8.84, 31.97], [-7.22, 13.36, 31.75], [-1.75, 2.4, 31.74], [0.74, 6.98, 31.05], [-8.83, 9.11, 31.26], [1.18, 9.79, 30.61], [-8.36, 12.02, 30.51], [-6.51, 15.53, 30.02], [-0.91, 4.6, 30.12], [2.83, 9.69, 29.15], [-6.59, 11.93, 29.31], [-9.54, 8.45, 29.48], [0.07, 6.22, 29.17], [1.52, 4.8, 28.86], [-4.09, 15.8, 28.96], [0.59, 7.92, 28.08], [-8.43, 9.96, 28.55], [-6.3, 13.37, 27.61], [-1.13, 2.77, 27.65], [-1.04, 5.35, 27.47], [-2.55, 2.32, 26.23], [-7.32, 11.93, 26.37], [-7.88, 9.89, 26.52], [0.09, 1.36, 26.16], [-2.64, 10.37, 49.29], [-4.92, 10.98, 48.42], [-5.26, 8.98, 48.25], [-1.65, 9.7, 48.74], [-1.65, 7.18, 47.21], [-1.81, 9.34, 46.48], [-6.14, 7.75, 46.83], [-3.74, 11.09, 46.64], [-3.12, 4.43, 46.62], [0.34, 9.61, 46.03], [-4.1, 7.59, 45.74], [-3.17, 12.68, 45.36], [-2.65, 6.12, 45.57], [-5.92, 9.28, 45.3], [-1.42, 11.55, 45.47], [-1.69, 7.76, 44.58], [-6.32, 5.63, 44.64], [-4.23, 9.16, 43.98], [0.24, 11.49, 44.12], [-3.87, 11.94, 43.59], [-3.45, 5.34, 43.73], [-0.88, 9.97, 43.01], [-5.4, 7.77, 42.92], [-0.79, 7.91, 42.69], [-5.3, 5.71, 42.73], [-5.68, 10.24, 42.61], [-1.16, 12.43, 42.66], [-2.71, 8.24, 41.91], [-3.18, 14.84, 41.91], [-2.26, 11.03, 41.38], [-1.79, 4.44, 41.38], [-4.83, 12.45, 40.84], [-4.36, 5.85, 40.84], [-0.47, 11.13, 40.18], [-4.99, 8.93, 40.18], [-3.9, 14.18, 40.04], [-3.43, 7.58, 40.04], [-1.87, 6.23, 39.9], [-2.33, 12.82, 39.9], [-2.51, 9.31, 39.23], [-7.02, 7.11, 39.23], [-5.06, 10.72, 38.7], [-4.59, 4.12, 38.7], [0.38, 9.13, 38.16], [-4.14, 6.93, 38.16], [-1.65, 11.52, 37.48], [-6.17, 9.32, 37.48], [-1.56, 9.47, 37.34], [-6.07, 7.27, 37.34], [-1.46, 7.41, 37.21], [-1.92, 14.0, 37.21], [-3.49, 9.82, 36.52], [-3.02, 3.22, 36.52], [-3.04, 12.61, 35.99], [-2.57, 6.01, 35.99], [-0.62, 9.62, 35.45], [-5.14, 7.42, 35.45], [-1.25, 12.7, 34.79], [-5.77, 10.5, 34.79], [0.31, 11.35, 34.65], [-4.21, 9.15, 34.65], [-2.65, 7.8, 34.51], [-3.11, 14.39, 34.51], [-3.28, 10.88, 33.83], [-2.82, 4.29, 33.83], [-0.85, 7.89, 33.31], [-5.37, 5.7, 33.31], [-0.4, 10.7, 32.77], [-4.92, 8.5, 32.77], [-2.41, 13.09, 32.03], [-1.98, 6.52, 32.08], [-2.36, 11.02, 31.97], [-1.83, 4.47, 31.99], [-2.21, 8.98, 31.78], [-6.72, 6.77, 31.67], [-4.19, 11.38, 30.96], [-3.84, 4.75, 31.31], [-3.89, 14.1, 30.61], [-3.41, 7.63, 30.63], [-1.36, 11.07, 30.1], [-5.91, 8.97, 30.04], [-2.25, 13.86, 29.18], [-1.66, 7.52, 29.3], [-4.54, 4.08, 29.53], [-4.94, 10.63, 29.08], [-3.4, 9.26, 28.95], [-3.05, 2.78, 28.97], [-4.44, 12.28, 27.94], [-3.72, 5.82, 28.66], [-1.2, 9.26, 28.06], [-6.14, 7.4, 28.02], [-5.77, 9.63, 27.29], [-7.39, 7.87, 26.32], [-2.18, 8.26, 26.48], [-2.74, 6.38, 26.94], [-4.65, 6.72, 26.2]], "relaxed_positions_A": [[-0.28, 3.74, 6.71], [0.92, 5.48, 7.76], [-3.14, 9.87, 7.5], [1.03, 7.81, 7.51], [-1.1, 8.63, 7.56], [-0.38, 2.65, 7.87], [-1.25, 6.3, 7.95], [-6.71, 14.22, 8.3], [0.81, 3.13, 8.93], [-4.68, 11.42, 8.87], [-5.42, 14.9, 9.02], [-4.81, 8.94, 9.19], [-7.18, 9.73, 9.31], [-2.66, 7.7, 9.43], [-6.88, 12.19, 9.71], [-5.07, 14.01, 10.32], [1.33, 5.25, 10.35], [-0.47, 3.4, 11.07], [0.95, 7.77, 11.21], [-3.63, 9.79, 11.23], [-8.4, 8.87, 11.26], [1.12, 6.2, 11.63], [-8.26, 11.36, 11.69], [-5.78, 11.99, 11.95], [-0.13, 5.59, 12.49], [2.35, 6.22, 12.74], [-7.06, 11.42, 12.79], [2.44, 8.69, 13.14], [-2.3, 7.8, 13.16], [-6.86, 9.84, 13.2], [-5.43, 14.17, 13.36], [-7.3, 12.38, 14.06], [-0.83, 3.58, 14.1], [1.04, 5.37, 14.8], [-3.36, 9.84, 14.97], [1.2, 7.8, 15.01], [-1.06, 8.69, 15.02], [-0.59, 2.63, 15.37], [-1.16, 6.22, 15.43], [-6.6, 14.38, 15.68], [0.67, 3.2, 16.24], [-4.77, 11.37, 16.49], [-5.33, 14.96, 16.54], [-4.86, 8.9, 16.89], [-7.13, 9.79, 16.91], [-2.57, 7.74, 16.95], [-6.96, 12.22, 17.11], [-5.09, 14.01, 17.82], [1.37, 5.21, 17.85], [-0.5, 3.42, 18.56], [0.94, 7.74, 18.72], [-3.62, 9.79, 18.76], [-8.37, 8.9, 18.78], [1.13, 6.17, 19.13], [-8.27, 11.37, 19.18], [-5.79, 12.0, 19.43], [-0.16, 5.65, 19.96], [2.35, 6.23, 20.22], [-7.05, 11.39, 20.28], [2.46, 8.73, 20.73], [-2.33, 7.77, 20.65], [-6.87, 9.84, 20.76], [-5.44, 14.18, 20.84], [-7.24, 12.38, 21.54], [-0.69, 3.53, 21.34], [0.99, 5.44, 22.16], [-3.21, 9.91, 22.47], [1.28, 7.84, 22.6], [-1.03, 8.64, 22.61], [-0.49, 2.74, 22.74], [-1.24, 6.05, 22.89], [-6.68, 14.42, 23.05], [0.75, 3.44, 23.55], [-4.72, 11.18, 24.04], [-5.54, 15.01, 24.09], [-4.76, 8.83, 24.56], [-7.17, 9.83, 24.59], [-2.76, 7.68, 24.15], [-6.83, 12.17, 24.05], [-5.64, 13.95, 25.32], [-3.24, 12.53, 6.71], [-6.09, 5.48, 7.76], [-0.18, 1.08, 7.5], [-5.99, 7.81, 7.51], [-8.11, 8.63, 7.56], [-3.34, 11.44, 7.87], [-4.21, 15.09, 7.95], [-3.75, 5.42, 8.3], [-2.16, 11.93, 8.93], [-1.72, 2.62, 8.87], [-2.46, 6.11, 9.02], [2.2, 8.94, 9.19], [-0.17, 9.73, 9.31], [-5.62, 16.5, 9.43], [0.13, 12.19, 9.71], [-2.1, 5.21, 10.32], [-5.68, 5.25, 10.35], [-3.44, 12.19, 11.07], [-6.06, 7.77, 11.21], [-0.67, 1.0, 11.23], [-1.39, 8.87, 11.26], [-5.89, 6.2, 11.63], [-1.24, 11.36, 11.69], [-2.82, 3.19, 11.95], [-3.09, 14.38, 12.49], [-4.66, 6.22, 12.74], [-0.05, 11.42, 12.79], [-4.57, 8.69, 13.14], [-5.26, 16.59, 13.16], [0.15, 9.84, 13.2], [-2.47, 5.37, 13.36], [-0.29, 12.38, 14.06], [-3.79, 12.38, 14.1], [-5.97, 5.37, 14.8], [-0.39, 1.05, 14.97], [-5.81, 7.8, 15.01], [-8.07, 8.69, 15.02], [-3.55, 11.42, 15.37], [-4.12, 15.01, 15.43], [-3.64, 5.59, 15.68], [-2.29, 12.0, 16.24], [-1.8, 2.58, 16.49], [-2.37, 6.17, 16.54], [2.15, 8.9, 16.89], [-0.12, 9.79, 16.91], [-5.53, 16.54, 16.95], [0.05, 12.22, 17.11], [-2.13, 5.21, 17.82], [-5.64, 5.21, 17.85], [-3.46, 12.22, 18.56], [-6.07, 7.74, 18.72], [-0.66, 0.99, 18.76], [-1.36, 8.9, 18.78], [-5.88, 6.17, 19.13], [-1.26, 11.37, 19.18], [-2.83, 3.2, 19.43], [-3.1, 14.36, 19.98], [-4.7, 6.23, 20.27], [-0.05, 11.38, 20.29], [-4.53, 8.72, 20.73], [-5.23, 16.58, 20.72], [0.16, 9.81, 20.68], [-2.5, 5.34, 20.76], [-0.32, 12.33, 21.54], [-3.88, 12.41, 21.74], [-6.05, 5.33, 22.25], [-0.24, 1.12, 22.51], [-5.77, 7.86, 22.72], [-8.13, 8.6, 22.68], [-3.49, 11.44, 22.98], [-4.18, 14.98, 23.13], [-3.77, 5.44, 23.07], [-2.22, 12.16, 23.73], [-1.85, 2.7, 23.63], [-2.54, 6.12, 23.85], [2.26, 9.23, 24.54], [-0.01, 9.8, 24.26], [-5.79, 16.57, 24.4], [0.09, 11.99, 24.43], [-2.44, 5.25, 25.26], [2.34, 6.09, 49.35], [0.07, 6.69, 48.48], [-0.28, 4.69, 48.32], [-6.64, 14.21, 48.81], [-6.64, 11.69, 47.27], [-6.8, 13.85, 46.54], [-1.16, 3.47, 46.9], [1.25, 6.81, 46.71], [-8.11, 8.94, 46.69], [-4.65, 14.13, 46.1], [0.88, 3.31, 45.81], [1.81, 8.4, 45.43], [-7.63, 10.63, 45.63], [-0.94, 4.99, 45.37], [-6.41, 16.07, 45.54], [-6.67, 12.27, 44.65], [-1.33, 1.35, 44.71], [0.76, 4.88, 44.05], [-4.75, 16.0, 44.19], [1.12, 7.66, 43.66], [-8.44, 9.85, 43.8], [-5.87, 14.48, 43.08], [-0.42, 3.49, 42.98], [-5.78, 12.42, 42.75], [-0.32, 1.42, 42.8], [-0.69, 5.96, 42.67], [-6.15, 16.94, 42.72], [-7.7, 12.76, 41.98], [1.81, 10.56, 41.98], [2.72, 6.75, 41.45], [-6.78, 8.95, 41.45], [0.16, 8.16, 40.91], [0.63, 1.57, 40.91], [-5.46, 15.64, 40.25], [-0.01, 4.65, 40.25], [1.09, 9.89, 40.1], [-8.42, 12.09, 40.1], [-6.85, 10.74, 39.96], [2.65, 8.54, 39.96], [-7.49, 13.82, 39.29], [-2.04, 2.83, 39.29], [-0.07, 6.44, 38.77], [-9.58, 8.64, 38.77], [-4.61, 13.64, 38.22], [0.84, 2.65, 38.22], [-6.64, 16.03, 37.54], [-1.19, 5.04, 37.54], [-6.55, 13.98, 37.41], [-1.09, 2.98, 37.41], [-6.44, 11.92, 37.28], [3.06, 9.72, 37.28], [1.5, 5.53, 36.59], [-8.01, 7.73, 36.59], [1.94, 8.32, 36.05], [-7.56, 10.52, 36.05], [-5.61, 14.13, 35.52], [-0.15, 3.14, 35.52], [3.73, 8.42, 34.85], [-0.79, 6.22, 34.85], [-4.68, 15.86, 34.71], [0.78, 4.87, 34.71], [-7.63, 12.31, 34.57], [1.87, 10.11, 34.57], [1.7, 6.6, 33.9], [-7.81, 8.8, 33.9], [-5.84, 12.41, 33.38], [-0.38, 1.41, 33.38], [-5.39, 15.21, 32.83], [0.06, 4.22, 32.83], [2.59, 8.81, 32.11], [-6.9, 11.0, 32.14], [2.62, 6.73, 32.01], [-6.83, 8.96, 32.03], [-7.22, 13.48, 31.84], [-1.75, 2.51, 31.85], [0.72, 7.07, 31.16], [-8.82, 9.26, 31.34], [1.21, 9.9, 30.63], [-8.35, 12.16, 30.5], [-6.49, 15.69, 30.1], [-0.9, 4.71, 30.2], [2.9, 9.84, 29.24], [-6.54, 12.06, 29.39], [-9.49, 8.58, 29.54], [0.06, 6.34, 29.25], [1.57, 4.98, 28.98], [-3.98, 15.96, 29.22], [0.67, 8.1, 28.33], [-8.43, 10.08, 28.62], [-6.24, 13.41, 27.54], [-1.15, 2.73, 27.55], [-0.95, 5.6, 27.51], [-2.67, 2.15, 26.35], [-7.4, 11.97, 26.47], [-7.91, 9.91, 26.54], [0.03, 1.32, 26.23], [-2.64, 10.49, 49.35], [-4.92, 11.09, 48.48], [-5.27, 9.09, 48.32], [-1.65, 9.82, 48.81], [-1.65, 7.29, 47.27], [-1.81, 9.45, 46.54], [-6.14, 7.87, 46.9], [-3.74, 11.2, 46.71], [-3.12, 4.55, 46.69], [0.34, 9.73, 46.1], [-4.11, 7.7, 45.81], [-3.17, 12.8, 45.43], [-2.65, 6.23, 45.63], [-5.92, 9.39, 45.37], [-1.42, 11.67, 45.54], [-1.69, 7.88, 44.65], [-6.32, 5.75, 44.71], [-4.23, 9.28, 44.05], [0.24, 11.6, 44.19], [-3.87, 12.05, 43.66], [-3.45, 5.45, 43.8], [-0.89, 10.08, 43.08], [-5.41, 7.88, 42.98], [-0.79, 8.03, 42.75], [-5.31, 5.82, 42.8], [-5.68, 10.36, 42.67], [-1.16, 12.54, 42.72], [-2.71, 8.36, 41.98], [-3.18, 14.95, 41.98], [-2.26, 11.15, 41.45], [-1.8, 4.55, 41.45], [-4.83, 12.56, 40.91], [-4.36, 5.96, 40.91], [-0.48, 11.24, 40.25], [-4.99, 9.04, 40.25], [-3.9, 14.29, 40.1], [-3.43, 7.7, 40.1], [-1.87, 6.34, 39.96], [-2.34, 12.94, 39.96], [-2.51, 9.43, 39.29], [-7.03, 7.23, 39.29], [-5.06, 10.83, 38.77], [-4.59, 4.24, 38.77], [0.38, 9.24, 38.22], [-4.14, 7.04, 38.22], [-1.65, 11.64, 37.54], [-6.17, 9.44, 37.54], [-1.56, 9.58, 37.41], [-6.08, 7.38, 37.41], [-1.46, 7.52, 37.28], [-1.93, 14.12, 37.28], [-3.49, 9.93, 36.59], [-3.02, 3.33, 36.59], [-3.04, 12.72, 36.05], [-2.58, 6.12, 36.05], [-0.62, 9.73, 35.52], [-5.14, 7.54, 35.52], [-1.26, 12.81, 34.85], [-5.77, 10.62, 34.85], [0.31, 11.47, 34.71], [-4.21, 9.27, 34.71], [-2.65, 7.91, 34.57], [-3.12, 14.51, 34.57], [-3.29, 11.0, 33.9], [-2.82, 4.4, 33.9], [-0.85, 8.01, 33.38], [-5.37, 5.81, 33.38], [-0.4, 10.81, 32.83], [-4.92, 8.61, 32.83], [-2.42, 13.19, 32.15], [-1.99, 6.63, 32.18], [-2.36, 11.13, 32.02], [-1.82, 4.59, 32.04], [-2.25, 9.09, 31.89], [-6.72, 6.88, 31.81], [-4.17, 11.51, 31.0], [-3.83, 4.89, 31.35], [-3.87, 14.22, 30.68], [-3.42, 7.76, 30.66], [-1.31, 11.18, 30.2], [-5.87, 9.06, 30.15], [-2.22, 13.92, 29.28], [-1.63, 7.67, 29.43], [-4.49, 4.19, 29.58], [-4.95, 10.72, 29.13], [-3.38, 9.38, 29.05], [-3.01, 2.89, 29.08], [-4.43, 12.27, 27.88], [-3.7, 5.87, 28.63], [-1.13, 9.38, 28.15], [-6.09, 7.51, 28.01], [-5.82, 9.67, 27.41], [-7.61, 7.86, 26.58], [-2.04, 8.38, 26.58], [-2.71, 6.5, 26.9], [-4.61, 6.99, 26.25]], "largest_force_eV_per_A": 0.035}, "notes_on_the_results": {"warnings": ["The slab of BiO₂ carries a field, by which its levels are put 0.41 eV higher at the interface than in its middle. The values are less sure for that.", "Alone, the slab of BiO₂ has states deep in its gap, as a face that isn't fully reconstructed does. Its bare levels, the dipole and the work may therefore be far from a real surface's, and so may the line-up where the crystals hardly bond.", "The joined cell has next to no gap in r²SCAN, so the offsets depend on how the states there are filled.", "The joined cell has rearranged, moving an atom of O in BiO₂ by 1.9 Å, and another search could end elsewhere.", "Alone, the slab of BiO₂ has rearranged, moving an atom of O by 2.6 Å. Its bare levels are that slab's, and the work is measured against it."]}, "run_times": ["structure search with the learned potential PET-MAD and D3 (352 atoms): 1,349 s on 16 vCPUs (Intel Xeon).", "r²SCAN+rVV10 potentials and edges of a bulk crystal in our DFT code, 2 runs (12 to 32 atoms): 19 to 20 s each on 16 vCPUs (AMD EPYC, Intel Xeon).", "HSE06 band edges of a bulk crystal in our DFT code (32 atoms): 12 s on 60 vCPUs (AMD EPYC).", "HSE06 band edges of a bulk crystal in our DFT code (12 atoms): 13 s on 16 vCPUs (AMD EPYC).", "r²SCAN+rVV10 relaxation of a slab in our DFT code, 7 runs (160 to 352 atoms): 167 to 3,840 s each on 16 vCPUs (AMD EPYC, Intel Xeon).", "r²SCAN+rVV10 single point of a slab in our DFT code, 5 runs (160 to 352 atoms): 94 to 708 s each on 16 vCPUs (AMD EPYC, Intel Xeon)."]}